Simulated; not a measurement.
{"formula": "AgGaS2", "space_group": "Pna2_1", "property": "effective masses", "method": {"name": "r²SCAN without spin–orbit coupling or phonons, as the bare bands' conductivity masses, averaged over each edge's carriers at 300 K", "program": "The DFT code and BoltzTraP2 26.3.1", "known_error": "In our tests against HSE06 with spin–orbit coupling, r²SCAN's mean masses were 8% off for the electrons of 12 semiconductors and 13% off for the holes of nine, which were mostly too light."}, "notes": ["A carrier's mass is the harmonic mean over directions.", "The distance to the next band is the least at one k-point, among the states within 0.1 eV of the edge.", "The remaining notes are on the crystal's structure and ground state.", "r²SCAN puts Cu's and Ag's filled d levels too high, so such a compound's gap is typically 0.6 to 1.1 eV too narrow, and can close."], "values": {"electron_mass_mₑ": 0.19, "electron_masses_by_direction_mₑ": {"along c": 0.17, "along a": 0.2, "along b": 0.21}, "electron_density_of_states_mass_mₑ": 0.19, "effective_density_of_conduction_states_at_300_K_per_cm3": 2e+18, "conduction_bottom_at": "Γ", "distance_to_the_next_conduction_band_eV": 1.17, "hole_mass_mₑ": 1.1, "hole_masses_by_direction_mₑ": {"along a": 0.52, "along c": 2.2, "along b": 2.2}, "hole_density_of_states_mass_mₑ": 1.4, "effective_density_of_valence_states_at_300_K_per_cm3": 4.2e+19, "valence_top_at": "Γ", "distance_to_the_next_valence_band_eV": 0.03}, "structure": {"cell": {"a": 6.631, "b": 8.043, "c": 6.478}, "sites": [["Ag", "4a", 0.0856, 0.1263, 0], ["Ga", "4a", 0.0689, 0.6261, 0.008], ["S", "4a", 0.0589, 0.6083, 0.6545], ["S", "4a", 0.1001, 0.1404, 0.6097]], "relaxed_in": "r²SCAN", "starting_structure": "a guess, made by putting other elements into another crystal's structure, and relaxing or resizing it with learned potentials"}, "ground_state": {"method": "r²SCAN", "program": "dft", "energy_above_hull_meV_per_atom": 0, "magnetic_order": "none"}, "run_times": {"this_property": ["r²SCAN single point with band energies, 6 runs (16 atoms, 36 k-points): from 9 s (bands at 36 k-points) to 34 s (bands at 320 k-points) on 16 vCPUs (AMD EPYC), summing to 2.6 min.", "BoltzTraP2, band interpolation and Boltzmann transport (16 atoms, 5 bands, 547 irreducible k-points): 14 s on 4 vCPUs (AMD EPYC).", "Together these used 43 vCPU-minutes."]}}